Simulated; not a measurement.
{"material": "amorphous Sb₂₀As₁₃Se₆₇", "family": "chalcogenide glasses", "design": {"Ge": 0, "As": 13, "Sb": 20, "Si": 0, "Ga": 0, "chalcogens": {"Se": 100}}, "nominal_atomic_percent": {"Sb": 20, "As": 13, "Se": 67.0}, "method": "One small cell of this glass. Two learned potentials were used, both NEPs fitted to r²SCAN-D3. The second is the first, fitted further with 1,739 structures of Sb with S, Se or Te. The second quenched this cell from the melt, at the density of its own larger glasses. The first's quench, which is also among the runs, only gave the glass's own record its density. r²SCAN-D3 in the DFT code relaxed the atoms without spin, with the volume held, and HSE06 was run on the result. A gap lies between a cell's highest filled and lowest empty levels at Γ. The gap without tail states leaves about four orbitals per hundred atoms out of each band. The formation energy is from the elements' crystals, with no correction. The quench is many orders of magnitude faster than any real melt's, and the glass has no hydrogen or pores, so a deposited film may be denser or lighter. This composition may crystallise or unmix when it is really melted. The potentials' structures are approximate, which can leave the gaps a little too narrow, and the second's haven't been compared with measurements. No glass with Sb and without Ge was compared with measurements.", "check_against_measurements": "None of these values has been checked against measurements.", "atoms_in_the_cell": {"As": 10, "Sb": 16, "Se": 53}, "shows_crystalline_order": false, "formation_energy_ev_per_atom": -0.091, "r2scan_gap_ev": null, "r2scan_gap_without_tail_states_ev": 1.53, "hse06_gap_ev": null, "hse06_gap_without_tail_states_ev": 1.955, "relaxation": {"converged": true, "largest_force_left_ev_per_angstrom": 0.053}, "structure_from_the_learned_potential": {"cubic_cell_side_angstrom": 13.349, "positions_angstrom": {"As": [[10.892, 9.379, 2.762], [12.103, 11.904, 9.547], [5.0, 4.268, 0.285], [11.895, 3.969, 3.223], [7.926, 12.735, 3.589], [7.5, 7.25, 0.553], [10.922, 4.27, 9.823], [9.819, 6.057, 6.618], [1.893, 3.215, 11.967], [1.462, 7.151, 4.05]], "Sb": [[0.547, 6.342, 6.625], [9.54, 1.669, 5.999], [3.427, 9.851, 2.395], [9.136, 2.354, 1.866], [4.153, 0.325, 3.867], [8.129, 10.699, 11.781], [11.148, 8.578, 8.821], [10.747, 5.481, 13.141], [2.245, 1.864, 8.465], [3.346, 0.081, 13.016], [12.381, 11.229, 0.21], [3.388, 5.587, 9.311], [4.305, 10.199, 8.508], [0.805, 6.82, 0.689], [0.467, 12.536, 5.676], [3.997, 8.659, 11.838]], "Se": [[6.052, 6.031, 12.328], [5.725, 0.641, 0.863], [6.217, 12.347, 11.006], [12.656, 9.763, 10.604], [11.421, 4.392, 6.159], [4.174, 2.89, 6.943], [12.198, 5.972, 10.995], [10.864, 13.087, 12.473], [2.996, 4.019, 5.238], [2.782, 6.197, 2.233], [6.219, 6.917, 2.55], [11.17, 1.166, 8.175], [6.151, 12.054, 8.69], [10.243, 10.95, 8.274], [6.67, 9.535, 0.257], [11.735, 11.639, 2.738], [0.76, 11.887, 8.157], [9.015, 12.491, 5.708], [13.336, 1.843, 11.288], [6.005, 4.57, 2.467], [12.687, 6.988, 2.999], [5.637, 8.372, 9.796], [12.704, 8.638, 6.735], [2.114, 7.011, 11.079], [12.603, 3.913, 0.813], [3.698, 2.15, 10.736], [6.503, 2.437, 12.937], [2.85, 7.284, 7.416], [9.105, 5.58, 8.893], [10.74, 9.169, 0.357], [9.617, 4.763, 2.799], [1.479, 2.527, 4.184], [7.774, 5.231, 5.575], [2.547, 12.362, 2.158], [0.139, 1.814, 6.019], [8.451, 9.567, 3.262], [1.163, 4.208, 8.915], [0.873, 13.044, 11.508], [2.3, 2.197, 0.744], [11.284, 1.556, 3.153], [6.152, 8.56, 5.806], [8.807, 12.57, 0.134], [1.581, 9.355, 0.565], [8.439, 9.139, 5.57], [2.899, 10.703, 10.613], [5.831, 11.69, 4.159], [7.708, 2.001, 7.873], [6.365, 6.494, 6.952], [1.892, 9.486, 4.446], [7.423, 1.801, 3.838], [9.615, 3.62, 11.751], [9.192, 1.089, 9.439], [3.031, 12.603, 5.989]]}}, "structure_relaxed_by_dft": {"cubic_cell_side_angstrom": 13.349, "positions_angstrom": {"As": [[10.446, 9.633, 2.928], [12.013, 11.626, 9.584], [5.189, 4.52, 0.287], [11.925, 4.262, 2.868], [7.775, 12.906, 3.677], [7.406, 7.688, 0.647], [10.27, 3.971, 9.624], [9.729, 6.465, 7.269], [1.808, 3.205, 11.921], [1.401, 6.991, 3.861]], "Sb": [[0.761, 5.737, 6.817], [9.601, 1.778, 6.102], [3.528, 10.084, 2.291], [9.157, 2.232, 2.01], [3.868, 0.485, 4.044], [8.157, 10.893, 11.639], [11.439, 8.183, 9.118], [10.544, 5.404, 12.715], [2.255, 1.746, 8.509], [3.356, 0.145, 12.937], [12.254, 11.263, 0.342], [4.111, 5.838, 9.156], [4.282, 10.012, 8.457], [0.626, 7.026, 0.421], [0.166, 12.583, 6.016], [4.085, 8.458, 11.864]], "Se": [[6.574, 6.034, 12.342], [5.541, 0.829, 1.196], [6.398, 12.565, 10.638], [12.66, 9.666, 10.949], [11.396, 4.788, 6.954], [4.261, 2.451, 6.621], [12.112, 5.263, 10.569], [10.854, 13.127, 12.514], [3.003, 3.854, 5.251], [2.403, 5.905, 1.951], [5.719, 7.357, 2.341], [11.171, 0.844, 8.171], [6.106, 11.9, 8.416], [10.583, 10.411, 8.053], [6.476, 9.855, 0.031], [11.431, 11.805, 2.822], [0.771, 11.719, 8.329], [9.253, 12.603, 5.546], [0.147, 1.717, 10.814], [6.024, 5.06, 2.491], [12.741, 7.599, 2.678], [5.717, 8.151, 9.644], [0.361, 8.051, 7.848], [2.364, 6.73, 10.91], [12.64, 4.32, 0.503], [3.793, 2.186, 10.943], [6.646, 2.552, 0.039], [3.343, 6.938, 6.973], [8.575, 5.7, 9.248], [10.54, 9.238, 0.522], [9.593, 4.789, 2.32], [1.292, 2.457, 4.375], [8.36, 5.613, 5.386], [2.403, 12.451, 2.179], [0.159, 1.968, 6.462], [8.037, 10.042, 3.244], [1.651, 4.263, 8.937], [0.697, 12.981, 11.713], [2.046, 2.096, 0.675], [11.569, 1.882, 3.105], [5.932, 8.394, 5.885], [8.7, 12.717, 0.019], [1.937, 9.441, 0.333], [7.979, 9.336, 5.567], [3.18, 10.6, 10.706], [5.681, 12.082, 4.634], [7.769, 1.949, 7.993], [6.197, 5.921, 6.075], [2.313, 9.166, 4.373], [7.499, 2.077, 4.067], [9.459, 3.249, 11.846], [9.107, 0.568, 9.404], [2.753, 12.394, 5.934]]}}, "notes_on_the_results": {"why_null": "Values of r2scan_gap_ev and hse06_gap_ev that aren't known to be sound are left out."}, "run_times": ["the first learned potential's quench at 0.5 K/ps in LAMMPS, 4 melts to a run, 4 runs (400 atoms): 6,451 to 6,506 s each on 4 vCPUs (AMD EPYC).", "the second learned potential's quench at 0.5 K/ps in LAMMPS, 16 melts to a run: 7,286 s on 16 vCPUs (AMD EPYC).", "the second learned potential's quench of small cells in LAMMPS, 6 cells to a run: 143 s on 8 vCPUs (AMD EPYC).", "r²SCAN-D3 relaxation of the atoms in the DFT code, 6 cells to a run: 703 s on 16 vCPUs (Intel Xeon).", "HSE06 single point, 6 cells to a run: 178 s on 16 vCPUs (AMD EPYC).", "r²SCAN-D3 single point, 6 cells to a run: 116 s on 16 vCPUs (Intel Xeon)."]}